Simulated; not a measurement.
{"formula": "Y2RhGe3", "space_group": "Pmm2", "property": "plasma frequency and Fermi velocity", "method": {"name": "r²SCAN", "program": "The DFT code and BoltzTraP2 26.3.1", "known_error": "In our tests on 28 metals, its plasma frequencies missed the measured ones by 13% in the median and were mostly too high, most of all in the magnets Fe and FeSn, at 1.7 and 2.6 times the measured."}, "notes": ["BoltzTraP2 interpolated the bands from 680 irreducible k-points. The sums over the Fermi surface are at 300 K, without spin–orbit coupling. The plasma frequency is Drude's, unscreened. All electrons are taken to have one mean free path λ, which isn't calculated. Correlations that make electrons heavier are left out."], "caution": "The crystal's structure or ground state is in some doubt; see the notes after the results.", "structure": {"cell": {"a": 3.969, "b": 4.329, "c": 7.157}, "sites": [["Y", "1a", 0, 0, 0], ["Y", "1b", 0, 0.5, 0.4861], ["Rh", "1c", 0.5, 0, 0.3149], ["Ge", "1c", 0.5, 0, 0.6494], ["Ge", "1d", 0.5, 0.5, 0.1647], ["Ge", "1d", 0.5, 0.5, 0.8227]], "relaxed_in": "r²SCAN", "starting_structure": "a guess, made by putting other elements into another crystal's structure, and relaxing or resizing it with learned potentials"}, "values": {"plasma_frequency_eV": 3.55, "rms_fermi_velocity_1e5_m_per_s": 4.6, "resistivity_times_mean_free_path_1e-16_ohm_m2": 20.1, "lowest_plasma_frequency_eV": 2.84, "highest_plasma_frequency_eV": 4.06, "resistivity_times_mean_free_path_along_best_axis_1e-16_ohm_m2": 16.6, "resistivity_times_mean_free_path_along_worst_axis_1e-16_ohm_m2": 30.8}, "ground_state": {"method": "r²SCAN", "program": "dft", "energy_above_hull_meV_per_atom": 80, "magnetic_order": "none"}, "notes_on_the_results": {"notes": ["The plasma frequency is 4.06 eV along b, 3.64 along a and 2.84 along c, with a root mean square of 3.55. On their own k-mesh, these sums have 0.47 states per eV and atom at the Fermi level.", "The resistivity times λ is 16.6 × 10⁻¹⁶ Ω m² along a, 17.8 along b and 30.8 along c, with a harmonic mean of 20.1.", "The remaining notes are on the crystal's structure and ground state.", "Another structure of this formula, one built by analogy in space group P6_3/mmc, lies 71 meV per atom below the crystal."]}, "run_times": {"this_property": ["r²SCAN single point with band energies (6 atoms, 336 k-points, bands at 120 k-points): 21 s on 4 vCPUs (Intel Xeon).", "r²SCAN single point with band energies, 4 runs (6 atoms, 336 k-points): from 10 s (bands at 276 k-points) to 19 s (bands at 680 k-points) on 16 vCPUs (Intel Xeon), summing to 53 s.", "BoltzTraP2, band interpolation and Boltzmann transport, 3 runs (6 atoms, 5 bands): from 5 s (120 irreducible k-points) to 7 s (680 irreducible k-points) on 4 vCPUs (Intel Xeon), summing to 18 s.", "Together these used 17 vCPU-minutes."]}}